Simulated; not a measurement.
{"formula": "La2Pt3In4", "space_group": "Pnma", "property": "Bader charges", "method": {"name": "r²SCAN, with Bader's analysis of the density", "program": "our DFT code", "known_error": "In our tests on over 100 crystals, our DFT code's and VASP's mean charges of an element differed by 0.01 e in the median, and by about 0.3 e at most, in perchlorates, where our DFT code's match a calculation with all the electrons."}, "notes": ["Sites are numbered by element in the order of the structure's list, and are given only where an element's atoms differ by 0.05 e or more.", "A Bader charge is not an oxidation state: in a salt it's usually smaller, and in an alloy it also counts how the atoms share the space.", "Our own script averages the atoms' charges, and gives any maximum of the density on a bond between two like atoms of a non-metal or metalloid to those atoms.", "Electrons between the atoms, as in an electride, count as an atom's unless the density has a maximum there.", "The values leave out spin–orbit coupling."], "structure": {"cell": {"a": 21.623, "b": 4.465, "c": 8.566}, "sites": [["La", "4c", 0.1164, 0.25, 0.1262], ["La", "4c", 0.1424, 0.25, 0.6163], ["Pt", "4c", 0.2478, 0.25, 0.1191], ["Pt", "4c", 0.4145, 0.25, 0.8803], ["Pt", "4c", 0.4215, 0.25, 0.3741], ["In", "4c", 0.0029, 0.25, 0.8624], ["In", "4c", 0.2907, 0.25, 0.815], ["In", "4c", 0.2957, 0.25, 0.4213], ["In", "4c", 0.4995, 0.25, 0.116]], "relaxed_in": "r²SCAN", "starting_structure": "a guess, made by putting other elements into another crystal's structure, and relaxing or resizing it with learned potentials"}, "values": {"mean_charges_e": {"La": 1.61, "Pt": -1.51, "In": 0.32}, "charges_of_unlike_sites_e": {"La1": 1.54, "La2": 1.68, "Pt1": -1.47, "Pt2": -1.54, "Pt3": -1.52, "In1": 0.36, "In2": 0.32, "In3": 0.3, "In4": 0.32}, "mean_basin_volumes_Å3": {"La": 22.0, "Pt": 27.2, "In": 20.3}}, "ground_state": {"method": "r²SCAN", "program": "our DFT code", "energy_above_hull_meV_per_atom": 0, "magnetic_order": "none"}, "run_times": {"this_property": ["Our DFT code, r²SCAN single point with Bader charges (36 atoms, 120 k-points): 1.9 min on 16 vCPUs (Intel Xeon)."]}}